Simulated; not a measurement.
{"formula": "SrGe2O5", "space_group": "P-1", "property": "dielectric response", "method": {"name": "r²SCAN perturbation theory, at 0 K", "program": "dft", "known_error": "In our tests against measurements, in r²SCAN, electronic permittivities of main-group and closed-shell compounds were typically 4% too high (65 crystals), and static ones under 20 were 4% off (85, mostly measured at room temperature)."}, "notes": ["The indices and the reflectance, at normal incidence, hold well below the gap and above the vibrations, and the polarisability is by Clausius and Mossotti's relation. A single permittivity is a mean over directions, and the single index and the reflectance follow from the mean electronic permittivity. The principal indices are listed lowest first, and the birefringence is their spread.", "Tensors have x along a and y in the plane of a and b, and a Born tensor is that of the atom at its site's listed position, with a row for each direction of the field. An element's sites are numbered in the structure's order.", "The listed frequencies are harmonic, at Γ and transverse, with each degenerate set given once. Stability away from Γ wasn't calculated.", "The remaining notes are on the crystal's structure and ground state.", "The gap in r²SCAN is typically 20 to 30% too narrow, by our tests."], "structure": {"cell": {"a": 5.565, "b": 5.632, "c": 6.936, "alpha": 105.64, "beta": 101.31, "gamma": 106.67}, "sites": [["Sr", "2i", 0.3459, 0.6777, 0.2216], ["Ge", "1a", 0, 0, 0], ["Ge", "1b", 0, 0, 0.5], ["Ge", "2i", 0.3018, 0.6818, 0.7314], ["O", "2i", 0.0385, 0.9141, 0.2362], ["O", "2i", 0.0797, 0.695, 0.8798], ["O", "2i", 0.2444, 0.3592, 0.5698], ["O", "2i", 0.2899, 0.8852, 0.5803], ["O", "2i", 0.3885, 0.2244, 0.0834]], "relaxed_in": "r²SCAN", "starting_structure": "a guess, made by putting other elements into another crystal's structure, and relaxing or resizing it with learned potentials"}, "values": {"static_permittivity": 11.8, "electronic_permittivity": 3.59, "ionic_permittivity": 8.25, "refractive_index": 1.89, "principal_refractive_indices": [1.862, 1.905, 1.916], "birefringence": 0.054, "reflectance_below_the_gap": 0.095, "electronic_polarisability_Å3_per_formula_unit": 10.6, "static_permittivity_tensor": [[13.7, 1.7, 1.5], [1.7, 11.7, 0.6], [1.5, 0.6, 10.1]], "electronic_permittivity_tensor": [[3.58, -0.09, 0.05], [-0.09, 3.56, 0.03], [0.05, 0.03, 3.62]], "born_charges_e": [{"site": "Sr", "mean": 2.51, "tensor": [[2.63, -0.05, 0.09], [-0.07, 2.56, 0.03], [0.03, 0.03, 2.33]]}, {"site": "Ge1", "mean": 4.35, "tensor": [[4.83, 0.05, -0.19], [0.15, 3.86, -0.02], [0.34, 0.15, 4.36]]}, {"site": "Ge2", "mean": 4.36, "tensor": [[3.86, -0.23, -0.04], [-0.13, 4.76, -0.3], [0.36, 0.42, 4.47]]}, {"site": "Ge3", "mean": 3.32, "tensor": [[3.37, -0.21, 0.3], [-0.27, 3.34, 0.34], [-0.1, -0.1, 3.26]]}, {"site": "O1", "mean": -2.07, "tensor": [[-1.78, 0.14, 0.31], [0.15, -1.73, 0.48], [0.22, 0.39, -2.69]]}, {"site": "O2", "mean": -2.04, "tensor": [[-2.4, 0.18, 0.48], [0.18, -1.82, -0.19], [0.46, -0.16, -1.89]]}, {"site": "O3", "mean": -2.0, "tensor": [[-1.61, -0.08, -0.19], [0.01, -2.71, -0.56], [-0.12, -0.64, -1.7]]}, {"site": "O4", "mean": -2.03, "tensor": [[-1.97, 0.4, -0.29], [0.37, -2.21, 0.37], [-0.28, 0.42, -1.92]]}, {"site": "O5", "mean": -2.05, "tensor": [[-2.59, -0.29, -0.59], [-0.36, -1.74, -0.31], [-0.56, -0.22, -1.81]]}], "infrared_active_frequencies_cm-1": [120, 156, 164, 192, 212, 226, 252, 266, 288, 302, 311, 324, 333, 378, 411, 437, 473, 476, 536, 681, 709, 728, 787, 790], "permittivity_that_each_adds": [0.75, 0.8, 0.02, 0.12, 1.36, 0.35, 0.51, 0.36, 0.3, 0.27, 0.3, 0.63, 0.51, 0.35, 0.29, 0.11, 0.17, 0.24, 0.05, 0.22, 0.31, 0.21, 0.01, 0.01], "other_optical_frequencies_cm-1": [78, 124, 140, 164, 219, 225, 261, 285, 296, 345, 351, 400, 436, 454, 484, 523, 628, 674, 712, 798, 850], "highest_polar_longitudinal_frequency_cm-1": 831}, "ground_state": {"method": "r²SCAN", "program": "dft", "energy_above_hull_meV_per_atom": 10, "magnetic_order": "none"}, "notes_on_the_results": {"notes": ["Of the 8.25 that the ions add to the mean permittivity, 1.36 comes from the vibration at 212 cm⁻¹ (kinetic energy 50% Ge, 29% Sr and 22% O), 0.80 from that at 156 cm⁻¹ (75% Ge and 20% Sr) and 0.75 from that at 120 cm⁻¹ (63% Sr, 24% Ge and 13% O). The polar vibrations' mean frequency, weighted by what each adds and taken over inverse squares, is 222 cm⁻¹.", "The lowest optical vibration's kinetic energy is 67% Sr, 17% Ge and 16% O, and the highest one's 93% O.", "The structure's symmetry forbids piezoelectricity."]}, "run_times": {"this_property": ["r²SCAN DFPT Γ-point phonons, permittivity and Born charges with their ground state (16 atoms, 48 k-points, further k-points of its own for the field's response): 38 s on 16 vCPUs (AMD EPYC)."]}}